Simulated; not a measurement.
{"material": "I4₁/amd TbPO₄(100) on P6₃/mmc InSe(0001)", "family": "junctions of semiconductors and insulators", "design": {"substrate": "InSe", "film": "TbPO4", "fit": 1}, "method": "One abrupt interface between two stoichiometric slabs in vacuum, at 0 K, with the film strained to the substrate. Indices are on the axes of each space group's standard setting. Each crystal was relaxed beforehand in r²SCAN+rVV10 in VASP. The learned potential PET-MAD ranked its faces and endings, and with D3 chose the arrangement, and but for magnetic metals and some other magnets set the film's thinning and inner displacements and each slab's far face, which DFT holds as they are. r²SCAN+rVV10 in our DFT code (PAW, 480 eV, dipole correction) relaxed up to 6 Å on each side of the interface, and the same atoms of each slab alone, for up to three pairs of endings. The values are those of the pair with the highest work of separation less the cost of its two cuts, which is the potential's less what the bare slabs gain in DFT. Band edges are those of the unstrained bulk crystals in HSE06, plus any spin–orbit shift from r²SCAN in VASP, lined up by the atoms' potentials in each slab's middle, and followed to the interface along any field there.", "check_against_measurements": {"summary": "The valence offsets were compared with published measurements on 103 pairs, whatever face was measured, and the conduction offsets on 40, many of them derived from measured gaps. They were 0.91 and 0.93 eV off (root mean square). Half of the valence offsets were within 0.38 eV, but 19 missed by over 1 eV, and the worst by 3.9 eV. Sorted afterwards, those with a face that is said to be made neutral by a partly filled plane, or with a warning of a field, did no better than predicting no change, and those with a gap of over 6 eV were about 1.2 eV off. The work and the dipole are unchecked. About a fifth of the library was added after this comparison: most of its magnets, ordered alloys and semimetals, every crystal of over 24 atoms, and those with Pr, Nd or a noble gas.", "properties": {"valence offset": {"bar": "missed, with a mean error in a change of 0.92 eV, against a bar of 0.35 and 1.76 for predicting no change", "least_change_taken_as_resolved": "0.95 eV"}, "conduction offset": {"bar": "missed, with a mean error in a change of 0.70 eV, against a bar of 0.35 and 1.42 for predicting no change", "least_change_taken_as_resolved": "0.95 eV"}}}, "known_limit": "Where our DFT code holds a lanthanide's 4f shell in the core, it uses pslibrary's PAW files with an added f projector. That projector was set by agreement with VASP, so a repeat in VASP isn't wholly independent.", "warnings": ["The 4f electrons of Tb are held in the core, as for a trivalent atom, by pslibrary's PAW files with an added f projector that was set by agreement with VASP.", "Nothing tests how far the two crystals would react in time, or whether this interface could be grown. Other faces, endings or oxygen contents can give very different values."], "substrate": {"formula": "InSe", "space_group": "P6_3/mmc", "lattice_lengths_A": [4.026, 4.026, 16.911], "face": "(0001)", "cells_in_the_ending": 1, "outer_planes_before_relaxing": "Se, In at 1.3 Å", "on_the_relaxed_bare_face": "each element's outermost atom lies at a depth of 0.0 Å for Se and 1.3 Å for In", "hse06_gap_eV": 1.12, "r2scan_rvv10_gap_without_spin_orbit_coupling_eV": 0.81, "spin_orbit_coupling_included": true, "bare_ionisation_energy_eV": 5.69, "bare_electron_affinity_eV": 4.57}, "film": {"formula": "TbPO4", "space_group": "I4_1/amd", "lattice_lengths_A": [6.882, 6.882, 6.04], "face": "(100)", "cells_in_the_ending": 1, "outer_planes_before_relaxing": "O₂, Tb₂P₂O₄ at 1.2 Å, O₂ at 2.4 Å", "on_the_relaxed_bare_face": "each element's outermost atom lies at a depth of 0.0 Å for O, 1.1 Å for P and 1.2 Å for Tb", "note": "The lattice lengths are the unstrained crystal's, and the bare levels the strained film's.", "hse06_gap_eV": 7.91, "r2scan_rvv10_gap_without_spin_orbit_coupling_eV": 6.7, "spin_orbit_coupling_included": true, "bare_ionisation_energy_eV": 8.78, "bare_electron_affinity_eV": 0.87}, "fit": "2 cells of TbPO₄(100) on 6 of InSe(0001), with [010] along [1-100], in 84.2 Å² and 216 atoms; the film is strained by +1.3% and +0.0% in the plane and +0.1% along its normal", "values": {"valence_offset_eV": -3.1, "conduction_offset_eV": 3.69, "work_of_separation_J_per_m2": 0.3, "shortest_distance_across_A": 3.06, "interface_dipole_eV": -0.02, "alignment": "straddling (type I), with the lower conduction edge in InSe and the higher valence edge in InSe"}, "standard_errors": {}, "definitions": {"valence_offset_eV": "The film's valence edge less the substrate's.", "conduction_offset_eV": "The film's conduction edge less the substrate's.", "work_of_separation_J_per_m2": "The energy to part the interface into two relaxed slabs, with the film still strained.", "shortest_distance_across_A": "The shortest distance between an atom of the substrate and one of the film.", "interface_dipole_eV": "How far joining raises the film's levels against the substrate's, from where a common vacuum level puts them."}, "search": ["the learned potential PET-MAD, with D3's dispersion, relaxed 32 placings, and has a work of separation of 0.28 J/m² for this one", "InSe ends, before relaxing and in one cell of its face, in Se, In at 1.3 Å", "TbPO₄ ends, before relaxing and in one cell of its face, in O₂, Tb₂P₂O₄ at 1.2 Å, O₂ at 2.4 Å", "the potential has no spin, and was given Y in place of Tb"], "other_endings": [], "bonding": "shortest distance across 3.06 Å (O–Se, the film's atom first); contacts within 1.17 times their covalent radii and 0.7 Å of both atoms' shortest: none", "structure": {"cell_A": [[0.0, 6.973, 0.0], [-12.077, 0.0, 0.0], [0.0, 0.0, 57.6]], "symbols": "Se In In Se Se In In Se Se In In Se Se In In Se Se In In Se Se In In Se Se In In Se Se In In Se Se In In Se Se In In Se Se In In Se Se In In Se Se In In Se Se In In Se Se In In Se Se In In Se Se In In Se Se In In Se O O Tb Tb P P O O O O O O O O Tb Tb P P O O O O O O O O Tb Tb P P O O O O O O O O Tb Tb P P O O O O O O O O Tb Tb P P O O O O O O O O Tb Tb P P O O O O O O O O Tb Tb P P O O O O O O O O Tb Tb P P O O O O O O O O Tb Tb P P O O O O O O O O Tb Tb P P O O O O O O O O Tb Tb P P O O O O O O O O Tb Tb P P O O O O O O", "substrate_atoms": 72, "positions_from_the_learned_potential_A": [[-8.04, 2.33, 6.7], [-6.03, 1.17, 7.97], [-6.04, 1.16, 10.77], [-8.05, 2.32, 12.04], [-6.04, 1.16, 15.16], [-8.05, 2.32, 16.43], [-8.05, 2.32, 19.22], [-6.04, 1.16, 20.49], [-8.05, 2.32, 23.62], [-6.04, 1.16, 24.88], [-6.04, 1.15, 27.66], [-8.03, 2.33, 28.95], [-10.06, 5.82, 6.7], [-8.05, 4.66, 7.97], [-8.05, 4.65, 10.77], [-10.06, 5.81, 12.04], [-8.05, 4.65, 15.16], [-10.06, 5.81, 16.43], [-10.06, 5.81, 19.22], [-8.05, 4.65, 20.49], [-10.06, 5.81, 23.62], [-8.05, 4.65, 24.88], [-8.06, 4.64, 27.66], [-10.07, 5.79, 28.89], [-4.02, 2.33, 6.7], [-2.01, 1.17, 7.97], [-2.01, 1.16, 10.77], [-4.03, 2.32, 12.04], [-2.01, 1.16, 15.16], [-4.03, 2.32, 16.43], [-4.03, 2.32, 19.22], [-2.01, 1.16, 20.49], [-4.03, 2.32, 23.62], [-2.01, 1.16, 24.88], [-2.02, 1.14, 27.67], [-4.03, 2.3, 28.89], [-6.03, 5.82, 6.7], [-4.02, 4.66, 7.97], [-4.03, 4.65, 10.77], [-6.04, 5.81, 12.04], [-4.03, 4.65, 15.16], [-6.04, 5.81, 16.43], [-6.04, 5.81, 19.22], [-4.03, 4.65, 20.49], [-6.04, 5.81, 23.62], [-4.03, 4.66, 24.91], [-4.03, 4.64, 27.72], [-6.07, 5.81, 28.95], [-12.07, 2.33, 6.7], [-10.06, 1.17, 7.97], [-10.06, 1.16, 10.77], [-12.08, 2.32, 12.04], [-10.06, 1.16, 15.16], [-12.08, 2.32, 16.43], [-12.08, 2.32, 19.22], [-10.06, 1.16, 20.49], [-12.08, 2.32, 23.62], [-10.06, 1.17, 24.91], [-10.07, 1.15, 27.72], [-0.03, 2.31, 28.96], [-2.01, 5.82, 6.7], [-12.07, 4.66, 7.97], [-12.08, 4.65, 10.77], [-2.01, 5.81, 12.04], [-12.08, 4.65, 15.16], [-2.01, 5.81, 16.43], [-2.01, 5.81, 19.22], [-12.08, 4.65, 20.49], [-2.01, 5.81, 23.62], [-0.0, 4.64, 24.88], [-0.0, 4.63, 27.67], [-1.99, 5.79, 28.96], [-0.82, 0.58, 50.9], [-1.28, 4.06, 50.9], [-9.25, 4.06, 49.66], [-10.96, 0.58, 49.67], [-7.87, 0.58, 49.78], [-0.26, 4.06, 49.78], [-8.87, 6.35, 49.79], [-11.34, 5.26, 49.8], [-8.87, 1.77, 49.79], [-11.34, 2.87, 49.79], [-1.16, 4.06, 48.49], [-0.93, 0.57, 48.5], [-9.88, 4.07, 47.49], [-10.33, 0.57, 47.49], [-0.31, 0.58, 46.29], [-7.82, 4.06, 46.29], [-10.86, 4.06, 46.29], [-9.35, 0.58, 46.29], [-11.81, 2.85, 46.28], [-8.4, 1.79, 46.28], [-11.81, 5.27, 46.28], [-8.4, 6.34, 46.28], [-10.32, 0.58, 45.09], [-9.89, 4.06, 45.09], [-0.83, 0.58, 44.04], [-1.26, 4.06, 44.04], [-9.35, 4.06, 42.84], [-10.86, 0.58, 42.84], [-7.84, 0.58, 42.84], [-0.29, 4.06, 42.84], [-8.81, 6.34, 42.84], [-11.4, 5.27, 42.84], [-8.81, 1.78, 42.84], [-11.4, 2.86, 42.84], [-1.26, 4.06, 41.64], [-0.83, 0.58, 41.64], [-9.89, 4.07, 40.59], [-10.32, 0.57, 40.59], [-0.29, 0.58, 39.4], [-7.84, 4.06, 39.4], [-10.86, 4.06, 39.39], [-9.34, 0.58, 39.4], [-11.83, 2.86, 39.4], [-8.38, 1.78, 39.4], [-11.83, 5.27, 39.39], [-8.38, 6.34, 39.39], [-10.32, 0.58, 38.2], [-9.89, 4.06, 38.2], [-0.83, 0.58, 37.15], [-1.26, 4.06, 37.15], [-9.36, 4.06, 35.96], [-10.84, 0.58, 35.96], [-7.84, 0.57, 35.95], [-0.3, 4.07, 35.95], [-8.79, 6.33, 35.96], [-11.42, 5.28, 35.96], [-8.79, 1.78, 35.95], [-11.42, 2.85, 35.95], [-1.27, 4.07, 34.75], [-0.82, 0.59, 34.75], [-9.97, 4.09, 33.75], [-10.23, 0.54, 33.75], [-0.2, 0.58, 32.57], [-7.93, 4.04, 32.57], [-10.89, 4.05, 32.48], [-9.32, 0.58, 32.48], [-11.9, 2.86, 32.52], [-8.31, 1.76, 32.51], [-11.87, 5.26, 32.41], [-8.34, 6.34, 32.41], [-10.33, 0.65, 31.35], [-9.89, 3.98, 31.35], [-6.86, 0.58, 50.9], [-7.32, 4.06, 50.9], [-3.21, 4.06, 49.66], [-4.92, 0.58, 49.67], [-1.83, 0.58, 49.78], [-6.3, 4.06, 49.78], [-2.83, 6.35, 49.79], [-5.3, 5.26, 49.8], [-2.83, 1.77, 49.79], [-5.3, 2.87, 49.79], [-7.2, 4.06, 48.49], [-6.97, 0.57, 48.5], [-3.84, 4.07, 47.49], [-4.29, 0.57, 47.49], [-6.35, 0.58, 46.29], [-1.78, 4.06, 46.29], [-4.82, 4.06, 46.29], [-3.32, 0.58, 46.29], [-5.77, 2.85, 46.28], [-2.36, 1.79, 46.28], [-5.77, 5.27, 46.28], [-2.36, 6.34, 46.28], [-4.28, 0.58, 45.09], [-3.85, 4.06, 45.09], [-6.87, 0.58, 44.04], [-7.3, 4.06, 44.04], [-3.31, 4.06, 42.84], [-4.82, 0.58, 42.84], [-1.81, 0.58, 42.84], [-6.32, 4.06, 42.84], [-2.77, 6.34, 42.84], [-5.36, 5.27, 42.84], [-2.77, 1.78, 42.84], [-5.36, 2.86, 42.84], [-7.3, 4.06, 41.64], [-6.87, 0.58, 41.64], [-3.85, 4.07, 40.59], [-4.28, 0.57, 40.59], [-6.33, 0.58, 39.4], [-1.8, 4.06, 39.4], [-4.83, 4.06, 39.39], [-3.31, 0.58, 39.4], [-5.79, 2.86, 39.4], [-2.34, 1.78, 39.4], [-5.79, 5.27, 39.39], [-2.34, 6.34, 39.39], [-4.28, 0.58, 38.2], [-3.85, 4.06, 38.2], [-6.87, 0.58, 37.15], [-7.3, 4.06, 37.15], [-3.33, 4.06, 35.96], [-4.81, 0.58, 35.96], [-1.8, 0.58, 35.95], [-6.34, 4.06, 35.95], [-2.75, 6.34, 35.95], [-5.38, 5.27, 35.95], [-2.75, 1.79, 35.96], [-5.38, 2.85, 35.96], [-7.31, 4.05, 34.75], [-6.86, 0.57, 34.75], [-3.94, 4.03, 33.75], [-4.2, 0.61, 33.75], [-6.24, 0.56, 32.57], [-1.89, 4.07, 32.57], [-4.85, 4.07, 32.48], [-3.28, 0.56, 32.48], [-5.83, 2.86, 32.41], [-2.3, 1.77, 32.4], [-5.86, 5.25, 32.52], [-2.27, 6.35, 32.52], [-4.29, 0.49, 31.35], [-3.85, 4.14, 31.35]], "relaxed_positions_A": [[-8.04, 2.33, 6.7], [-6.03, 1.17, 7.97], [-6.04, 1.16, 10.77], [-8.05, 2.32, 12.04], [-6.04, 1.16, 15.16], [-8.05, 2.32, 16.43], [-8.05, 2.32, 19.22], [-6.04, 1.16, 20.49], [-8.05, 2.32, 23.62], [-6.04, 1.16, 24.87], [-6.04, 1.16, 27.65], [-8.02, 2.34, 28.96], [-10.06, 5.82, 6.7], [-8.05, 4.66, 7.97], [-8.05, 4.65, 10.77], [-10.06, 5.81, 12.04], [-8.05, 4.65, 15.16], [-10.06, 5.81, 16.43], [-10.06, 5.81, 19.22], [-8.05, 4.65, 20.49], [-10.06, 5.81, 23.62], [-8.05, 4.64, 24.87], [-8.05, 4.65, 27.64], [-10.06, 5.79, 28.88], [-4.02, 2.33, 6.7], [-2.01, 1.17, 7.97], [-2.01, 1.16, 10.77], [-4.03, 2.32, 12.04], [-2.01, 1.16, 15.16], [-4.03, 2.32, 16.43], [-4.03, 2.32, 19.22], [-2.01, 1.16, 20.49], [-4.03, 2.32, 23.62], [-2.01, 1.16, 24.87], [-2.02, 1.15, 27.65], [-4.03, 2.31, 28.88], [-6.03, 5.82, 6.7], [-4.02, 4.66, 7.97], [-4.03, 4.65, 10.77], [-6.04, 5.81, 12.04], [-4.03, 4.65, 15.16], [-6.04, 5.81, 16.43], [-6.04, 5.81, 19.22], [-4.03, 4.65, 20.49], [-6.04, 5.81, 23.62], [-4.03, 4.66, 24.91], [-4.03, 4.66, 27.73], [-6.08, 5.82, 28.96], [-12.07, 2.33, 6.7], [-10.06, 1.17, 7.97], [-10.06, 1.16, 10.77], [-12.08, 2.32, 12.04], [-10.06, 1.16, 15.16], [-12.08, 2.32, 16.43], [-12.08, 2.32, 19.22], [-10.06, 1.16, 20.49], [-12.08, 2.32, 23.62], [-10.06, 1.17, 24.91], [-10.07, 1.17, 27.73], [-0.04, 2.32, 28.96], [-2.01, 5.82, 6.7], [-12.07, 4.66, 7.97], [-12.08, 4.65, 10.77], [-2.01, 5.81, 12.04], [-12.08, 4.65, 15.16], [-2.01, 5.81, 16.43], [-2.01, 5.81, 19.22], [-12.08, 4.65, 20.49], [-2.01, 5.81, 23.62], [-0.0, 4.64, 24.88], [-0.0, 4.64, 27.65], [-1.98, 5.81, 28.97], [-0.82, 0.57, 50.9], [-1.28, 4.06, 50.9], [-9.25, 4.06, 49.67], [-10.96, 0.57, 49.67], [-7.87, 0.57, 49.78], [-0.26, 4.06, 49.78], [-8.87, 6.35, 49.8], [-11.34, 5.26, 49.8], [-8.87, 1.77, 49.79], [-11.34, 2.87, 49.8], [-1.16, 4.06, 48.5], [-0.93, 0.57, 48.5], [-9.88, 4.06, 47.49], [-10.33, 0.57, 47.49], [-0.31, 0.58, 46.29], [-7.82, 4.06, 46.29], [-10.86, 4.06, 46.29], [-9.35, 0.57, 46.29], [-11.81, 2.85, 46.28], [-8.4, 1.79, 46.29], [-11.81, 5.27, 46.28], [-8.4, 6.33, 46.28], [-10.32, 0.57, 45.09], [-9.89, 4.06, 45.09], [-0.83, 0.58, 44.04], [-1.26, 4.06, 44.04], [-9.35, 4.06, 42.84], [-10.86, 0.57, 42.84], [-7.85, 0.57, 42.84], [-0.29, 4.06, 42.84], [-8.81, 6.34, 42.85], [-11.4, 5.27, 42.85], [-8.81, 1.78, 42.84], [-11.4, 2.86, 42.84], [-1.26, 4.06, 41.65], [-0.83, 0.57, 41.65], [-9.89, 4.06, 40.6], [-10.32, 0.57, 40.6], [-0.29, 0.57, 39.4], [-7.84, 4.06, 39.4], [-10.86, 4.06, 39.4], [-9.34, 0.57, 39.4], [-11.83, 2.86, 39.4], [-8.38, 1.78, 39.4], [-11.83, 5.26, 39.4], [-8.38, 6.34, 39.4], [-10.32, 0.57, 38.2], [-9.89, 4.06, 38.2], [-0.83, 0.58, 37.15], [-1.26, 4.06, 37.15], [-9.36, 4.06, 35.96], [-10.84, 0.57, 35.96], [-7.83, 0.57, 35.95], [-0.3, 4.06, 35.95], [-8.78, 6.33, 35.96], [-11.42, 5.28, 35.96], [-8.79, 1.78, 35.94], [-11.42, 2.85, 35.95], [-1.27, 4.07, 34.74], [-0.82, 0.59, 34.74], [-9.98, 4.1, 33.74], [-10.23, 0.53, 33.73], [-0.21, 0.58, 32.54], [-7.93, 4.05, 32.54], [-10.89, 4.05, 32.47], [-9.32, 0.58, 32.47], [-11.89, 2.86, 32.51], [-8.32, 1.77, 32.51], [-11.87, 5.25, 32.39], [-8.34, 6.35, 32.39], [-10.32, 0.65, 31.33], [-9.89, 3.97, 31.33], [-6.86, 0.57, 50.9], [-7.32, 4.06, 50.9], [-3.21, 4.06, 49.67], [-4.93, 0.57, 49.67], [-1.83, 0.57, 49.78], [-6.3, 4.06, 49.78], [-2.83, 6.35, 49.8], [-5.3, 5.26, 49.8], [-2.83, 1.77, 49.79], [-5.3, 2.87, 49.8], [-7.2, 4.06, 48.5], [-6.97, 0.57, 48.5], [-3.84, 4.06, 47.49], [-4.29, 0.57, 47.49], [-6.35, 0.58, 46.29], [-1.78, 4.06, 46.29], [-4.82, 4.06, 46.29], [-3.32, 0.57, 46.29], [-5.77, 2.85, 46.28], [-2.36, 1.79, 46.29], [-5.77, 5.27, 46.28], [-2.36, 6.33, 46.28], [-4.28, 0.57, 45.09], [-3.85, 4.06, 45.09], [-6.87, 0.58, 44.04], [-7.3, 4.06, 44.04], [-3.31, 4.06, 42.84], [-4.82, 0.57, 42.84], [-1.81, 0.57, 42.84], [-6.33, 4.06, 42.84], [-2.77, 6.34, 42.85], [-5.36, 5.27, 42.85], [-2.77, 1.78, 42.84], [-5.36, 2.86, 42.84], [-7.3, 4.06, 41.65], [-6.87, 0.57, 41.65], [-3.85, 4.06, 40.6], [-4.28, 0.57, 40.6], [-6.33, 0.57, 39.4], [-1.8, 4.06, 39.4], [-4.83, 4.06, 39.4], [-3.31, 0.57, 39.4], [-5.79, 2.86, 39.4], [-2.34, 1.78, 39.4], [-5.79, 5.26, 39.4], [-2.34, 6.34, 39.4], [-4.28, 0.57, 38.2], [-3.85, 4.06, 38.2], [-6.87, 0.58, 37.15], [-7.3, 4.06, 37.15], [-3.33, 4.06, 35.96], [-4.81, 0.57, 35.96], [-1.79, 0.58, 35.95], [-6.34, 4.05, 35.95], [-2.75, 6.34, 35.95], [-5.39, 5.27, 35.95], [-2.75, 1.79, 35.96], [-5.38, 2.84, 35.96], [-7.31, 4.05, 34.74], [-6.86, 0.56, 34.74], [-3.94, 4.02, 33.73], [-4.19, 0.61, 33.74], [-6.24, 0.56, 32.54], [-1.89, 4.07, 32.54], [-4.85, 4.07, 32.47], [-3.28, 0.56, 32.47], [-5.83, 2.86, 32.39], [-2.3, 1.77, 32.39], [-5.86, 5.25, 32.51], [-2.28, 6.35, 32.51], [-4.28, 0.49, 31.33], [-3.85, 4.14, 31.33]], "largest_force_eV_per_A": 0.075}, "run_times": ["structure search with the learned potential PET-MAD and D3 (216 atoms): 694 s on 16 vCPUs (AMD EPYC).", "r²SCAN+rVV10 potentials and edges of a bulk crystal in our DFT code, 2 runs (8 to 12 atoms): 5 to 8 s each on 16 vCPUs (AMD EPYC, Intel Xeon).", "HSE06 band edges of a bulk crystal in our DFT code (8 atoms): 14 s on 16 vCPUs (Intel Xeon).", "HSE06 band edges of a bulk crystal in our DFT code (12 atoms): 36 s on 16 vCPUs (AMD EPYC).", "r²SCAN+rVV10 relaxation of a slab in our DFT code, 3 runs (72 to 216 atoms): 60 to 960 s each on 16 vCPUs (Intel Xeon).", "r²SCAN+rVV10 single point of a slab in our DFT code, 3 runs (72 to 216 atoms): 62 to 404 s each on 16 vCPUs (Intel Xeon)."]}